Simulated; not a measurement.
{"formula": "Ca4In3Ge", "space_group": "Pmm2", "property": "plasma frequency and Fermi velocity", "method": {"name": "r²SCAN", "program": "The DFT code and BoltzTraP2 26.3.1", "known_error": "In our tests on 28 metals, its plasma frequencies missed the measured ones by 13% in the median and were mostly too high, most of all in the magnets Fe and FeSn, at 1.7 and 2.6 times the measured."}, "notes": ["BoltzTraP2 interpolated the bands from 1045 irreducible k-points. The sums over the Fermi surface are at 300 K, without spin–orbit coupling. The plasma frequency is Drude's, unscreened. All electrons are taken to have one mean free path λ, which isn't calculated. Correlations that make electrons heavier are left out."], "values": {"plasma_frequency_eV": 3.36, "rms_fermi_velocity_1e5_m_per_s": 5.04, "resistivity_times_mean_free_path_1e-16_ohm_m2": 25.0, "lowest_plasma_frequency_eV": 1.41, "highest_plasma_frequency_eV": 5.02, "resistivity_times_mean_free_path_along_best_axis_1e-16_ohm_m2": 13.2, "resistivity_times_mean_free_path_along_worst_axis_1e-16_ohm_m2": 70.5}, "structure": {"cell": {"a": 4.526, "b": 4.446, "c": 11.651}, "sites": [["Ca", "1a", 0, 0, 0], ["Ca", "1b", 0, 0.5, 0.4918], ["Ca", "1c", 0.5, 0, 0.2683], ["Ca", "1d", 0.5, 0.5, 0.7922], ["In", "1a", 0, 0, 0.7169], ["In", "1b", 0, 0.5, 0.2069], ["In", "1c", 0.5, 0, 0.5592], ["Ge", "1d", 0.5, 0.5, 0.0618]], "relaxed_in": "r²SCAN", "starting_structure": "a guess, made by putting other elements into a known structure and scaling its cell"}, "ground_state": {"method": "r²SCAN", "program": "dft", "energy_above_hull_meV_per_atom": 48, "magnetic_order": "none"}, "notes_on_the_results": {"notes": ["The plasma frequency is 5.02 eV along b, 2.57 along a and 1.41 along c, with a root mean square of 3.36. On their own k-mesh, these sums have 0.50 states per eV and atom at the Fermi level.", "The resistivity times λ is 13.2 × 10⁻¹⁶ Ω m² along b, 32.9 along a and 70.5 along c, with a harmonic mean of 25.0."]}, "run_times": {"this_property": ["r²SCAN single point with band energies (8 atoms, 196 k-points, bands at 72 k-points): 22 s on 4 vCPUs (AMD EPYC).", "r²SCAN single point with band energies, 6 runs (8 atoms, 196 k-points): from 10 s (bands at 168 k-points) to 37 s (bands at 1,045 k-points) on 16 vCPUs (AMD EPYC), summing to 2.1 min.", "BoltzTraP2, band interpolation and Boltzmann transport, 4 runs (8 atoms, 5 bands): from 3 s (72 irreducible k-points) to 6 s (1,045 irreducible k-points) on 4 vCPUs (AMD EPYC), summing to 16 s.", "Together these used 36 vCPU-minutes."]}}